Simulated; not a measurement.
{"material": "Pm-3m YB₆(110) on C2/m Ga₂O₃(100)", "family": "metals on semiconductors and insulators", "design": {"substrate": "Ga2O3", "film": "YB6", "fit": 1}, "method": "One abrupt interface between two stoichiometric slabs in vacuum, at 0 K, with the film strained to the substrate. Indices are on the axes of each space group's standard setting. Each crystal was relaxed beforehand in r²SCAN+rVV10 in VASP. The learned potential PET-MAD ranked its faces and endings, and with D3 chose the arrangement, and but for magnetic metals and some other magnets set the film's thinning and inner displacements and each slab's far face, which DFT holds as they are. r²SCAN+rVV10 in our DFT code (PAW, 480 eV, dipole correction) relaxed up to 6 Å on each side of the interface, and the same atoms of each slab alone, for up to three pairs of endings. The values are those of the pair with the highest work of separation less the cost of its two cuts, which is the potential's less what the bare slabs gain in DFT. Band edges are those of the unstrained bulk crystals in HSE06, plus any spin–orbit shift from r²SCAN in VASP, lined up by the atoms' potentials in each slab's middle, and followed to the interface along any field there.", "check_against_measurements": {"summary": "The barriers were compared with published measurements on 249 pairs, whatever face was measured and with a pair's two barriers related by its measured gap, and were 0.45 eV off for electrons and 0.53 for holes (root mean square), with the largest misses on wide gaps. Their differences between two substrates under one metal beat predicting none, though for electrons only narrowly without the gaps of over 5 eV, but those between two metals on one substrate didn't: they were 0.44 eV off against 0.38, though 70% of those measured at 0.2 eV or more had the right sign. The works were compared with those of 62 pairs, mostly from liquid drops on ceramics or glass and then raised by 28% (the median by which the solid metals' calculated surface energies exceed their liquids' measured surface tensions), and were 0.76 J/m² too high on average, most of all on nitrides, SiC and diamond, and their differences were worse than predicting none (1.04 against 0.54 J/m²). The dipole is unchecked. Where two metals' barriers were calculated to differ by 0.65 eV or more, the measured difference was typically a third of that, so a ranking of metals is the calculation's, and may not hold in real contacts. The 25 electron barriers that were calculated at 0.6 eV or less, with 1.5 eV or more for holes, were 0.5 eV too low on average. About a fifth of the library was added after this comparison: most of its magnets, ordered alloys and semimetals, every crystal of over 24 atoms, and those with Pr, Nd or a noble gas. Eleven electron barriers with those metals, seven of them Cr's, were then 0.77 eV off, or 0.43 without Cr on BN, which was 2.2 eV too low. Three more were stopped unfinished.", "properties": {"electron barrier": {"bar": "missed, with an error in a change of substrate of 0.63 eV, against a bar of 0.40 and 1.31 for predicting no change", "least_change_taken_as_resolved": "0.65 eV"}, "hole barrier": {"bar": "missed, with an error in a change of substrate of 0.80 eV, against a bar of 0.40 and 1.71 for predicting no change", "least_change_taken_as_resolved": "0.8 eV"}}, "failed": {"a barrier's change between two metals on one substrate": "an error of 0.44 eV, against a bar of 0.40 and 0.38 for predicting no change", "work of separation": "an error in a change of 1.04 J/m², against a bar of 0.45 and 0.54 for predicting no change"}}, "known_limit": "Against measurements of liquid metals on crystals with a gap, this method's works of separation did worse than predicting no change. They are those of ideal, clean faces, and can be many times the measured ones, above all on diamond, SiC and nitrides. Our DFT code often warns that a k-mesh, which is shifted off Γ, lacks the crystal's symmetry. For 107 bulk crystals with that warning, the HSE06 gaps were within 0.1 eV of VASP's. Its effect on the slabs is untested.", "warnings": ["Nothing tests how far the two crystals would react in time, or whether this interface could be grown. Other faces, endings or oxygen contents can give very different values."], "caution": "Some of these results are doubtful; see the notes after them.", "substrate": {"formula": "Ga2O3", "space_group": "C2/m", "lattice_lengths_A": [12.235, 3.04, 5.807], "face": "(100)", "cells_in_the_ending": 1, "outer_planes_before_relaxing": "GaO₂, Ga at 1.0 Å, O₂ at 2.1 Å", "on_the_relaxed_bare_face": "each element's outermost atom lies at a depth of 0.0 Å for O and 0.3 Å for Ga", "hse06_gap_eV": 4.17, "r2scan_rvv10_gap_without_spin_orbit_coupling_eV": 2.97, "spin_orbit_coupling_included": true, "bare_ionisation_energy_eV": 8.14, "bare_electron_affinity_eV": 3.97}, "film": {"formula": "YB6", "space_group": "Pm-3m", "lattice_lengths_A": [4.086, 4.086, 4.086], "face": "(110)", "cells_in_the_ending": 1, "outer_planes_before_relaxing": "B₂, B₂ at 1.1 Å, YB₂ at 2.0 Å, B₂ at 2.9 Å", "on_the_relaxed_bare_face": "each element's outermost atom lies at a depth of 0.0 Å for B and 1.6 Å for Y", "note": "The lattice lengths are the unstrained crystal's, and the bare levels the strained film's.", "bare_work_function_eV": 5.56}, "fit": "3 cells of YB₆(110) on 4 of Ga₂O₃(100), with [1-10] along [001], in 70.6 Å² and 244 atoms; the film is strained by +0.5% and −0.8% in the plane and −0.1% along its normal", "values": {"electron_barrier_eV": -0.31, "hole_barrier_eV": 4.48, "work_of_separation_J_per_m2": 1.39, "shortest_distance_across_A": 1.54, "interface_dipole_eV": 1.9}, "standard_errors": {"electron_barrier_eV": 0.31, "hole_barrier_eV": 0.31, "interface_dipole_eV": 0.31}, "definitions": {"electron_barrier_eV": "The substrate's conduction edge less the Fermi level.", "hole_barrier_eV": "The Fermi level less the substrate's valence edge.", "work_of_separation_J_per_m2": "The energy to part the interface into two relaxed slabs, with the film still strained.", "shortest_distance_across_A": "The shortest distance between an atom of the substrate and one of the film.", "interface_dipole_eV": "How far joining raises the film's levels against the substrate's, from where a common vacuum level puts them.", "standard_errors": "Rough allowances for tied endings, a field in a slab, charge in r²SCAN's bands or a semimetal's gap on the k-mesh. They aren't statistical, and leave out the method's own error."}, "search": ["the learned potential PET-MAD, with D3's dispersion, relaxed 32 placings of 2 pairs of endings, and has a work of separation of 1.48 J/m² for this one", "Ga₂O₃ ends, before relaxing and in one cell of its face, in GaO₂, Ga at 1.0 Å, O₂ at 2.1 Å", "YB₆ ends, before relaxing and in one cell of its face, in B₂, B₂ at 1.1 Å, YB₂ at 2.0 Å, B₂ at 2.9 Å"], "other_endings": ["in the same DFT with YB₆ ending in YB₂, B₂ at 0.9 Å, B₂ at 2.0 Å, YB₂ at 2.9 Å, which ranks 0.28 J/m² behind: electron barrier 0.15 eV, hole barrier 4.01 eV, dipole −0.59 eV and work of separation 1.12 J/m², with a bare work function of 3.53 eV for YB₆ and B–O nearest across (its joined cell's furthest atom, of B, moved 0.46 Å; less sure, for charge in r²SCAN's own bands)"], "bonding": "shortest distance across 1.54 Å (B–O, the film's atom first); contacts within 1.17 times their covalent radii and 0.7 Å of both atoms' shortest: B–O 8.5 per nm² at 1.54–1.60 Å, B–Ga 5.7 per nm² at 2.16 Å", "structure": {"cell_A": [[0.0, 5.807, 0.0], [-12.159, 0.0, 0.0], [0.0, 0.0, 48.0]], "symbols": "O O Ga Ga O O Ga Ga O O O O Ga Ga O O Ga Ga O O O O Ga Ga O O Ga Ga O O O O Ga Ga O O Ga Ga O O O O Ga Ga O O Ga Ga O O O O Ga Ga O O Ga Ga O O O O Ga Ga O O Ga Ga O O O O Ga Ga O O Ga Ga O O O O Ga Ga O O Ga Ga O O O O Ga Ga O O Ga Ga O O O O Ga Ga O O Ga Ga O O O O Ga Ga O O Ga Ga O O O O Ga Ga O O Ga Ga O O O O Ga Ga O O Ga Ga O O O O Ga Ga O O Ga Ga O O O O Ga Ga O O Ga Ga O O Y B B B B B B Y B B B B B B Y B B B B B B Y B B B B B B Y B B B B B B Y B B B B B B Y B B B B B B Y B B B B B B Y B B B B B B Y B B B B B B Y B B B B B B Y B B B B B B", "substrate_atoms": 160, "positions_from_the_learned_potential_A": [[-7.6, 1.22, 7.13], [-7.6, 4.52, 7.15], [-9.12, 5.78, 7.41], [-7.6, 2.87, 8.01], [-9.12, 2.85, 9.07], [-9.12, 5.8, 9.3], [-7.6, 5.77, 10.31], [-6.08, 2.96, 11.02], [-7.6, 4.15, 11.15], [-7.6, 1.57, 11.22], [-9.12, 2.75, 13.04], [-6.08, 0.14, 13.13], [-7.6, 1.35, 13.21], [-9.12, 4.34, 14.02], [-7.6, 4.3, 15.06], [-7.6, 1.48, 15.14], [-9.12, 1.44, 16.18], [-7.6, 4.43, 16.99], [-9.12, 5.64, 17.07], [-9.12, 3.03, 17.16], [-7.6, 4.21, 18.98], [-7.6, 1.6, 19.07], [-9.12, 2.81, 19.15], [-7.6, 5.8, 19.96], [-9.12, 5.76, 21.0], [-9.12, 2.94, 21.08], [-7.6, 2.9, 22.12], [-6.08, 0.08, 22.93], [-7.6, 1.29, 23.01], [-7.6, 4.49, 23.1], [-9.12, 5.66, 24.95], [-6.08, 3.08, 25.13], [-7.62, 4.27, 25.07], [-9.12, 1.45, 25.87], [-7.64, 1.42, 26.99], [-7.68, 4.38, 27.05], [-9.16, 4.35, 28.09], [-7.37, 1.44, 28.86], [-9.4, 2.86, 29.17], [-9.41, 0.03, 29.18], [-4.56, 1.22, 7.13], [-4.56, 4.52, 7.15], [-6.08, 5.78, 7.41], [-4.56, 2.87, 8.01], [-6.08, 2.85, 9.07], [-6.08, 5.8, 9.3], [-4.56, 5.77, 10.31], [-3.04, 2.96, 11.02], [-4.56, 4.15, 11.15], [-4.56, 1.57, 11.22], [-6.08, 2.75, 13.04], [-3.04, 0.14, 13.13], [-4.56, 1.35, 13.21], [-6.08, 4.34, 14.02], [-4.56, 4.3, 15.06], [-4.56, 1.48, 15.14], [-6.08, 1.44, 16.18], [-4.56, 4.43, 16.99], [-6.08, 5.64, 17.07], [-6.08, 3.03, 17.16], [-4.56, 4.21, 18.98], [-4.56, 1.6, 19.07], [-6.08, 2.81, 19.15], [-4.56, 5.8, 19.96], [-6.08, 5.76, 21.0], [-6.08, 2.94, 21.08], [-4.56, 2.9, 22.12], [-3.04, 0.08, 22.93], [-4.56, 1.29, 23.01], [-4.56, 4.49, 23.1], [-6.08, 5.66, 25.0], [-3.04, 3.06, 25.02], [-4.55, 4.27, 25.06], [-6.08, 1.44, 25.94], [-4.51, 1.42, 26.99], [-4.48, 4.38, 27.04], [-6.08, 4.35, 27.94], [-4.76, 1.44, 28.86], [-6.06, 2.79, 28.86], [-6.06, 0.09, 28.88], [-1.52, 1.22, 7.13], [-1.52, 4.52, 7.15], [-3.04, 5.78, 7.41], [-1.52, 2.87, 8.01], [-3.04, 2.85, 9.07], [-3.04, 5.8, 9.3], [-1.52, 5.77, 10.31], [-0.0, 2.96, 11.02], [-1.52, 4.15, 11.15], [-1.52, 1.57, 11.22], [-3.04, 2.75, 13.04], [-0.0, 0.14, 13.13], [-1.52, 1.35, 13.21], [-3.04, 4.34, 14.02], [-1.52, 4.3, 15.06], [-1.52, 1.48, 15.14], [-3.04, 1.44, 16.18], [-1.52, 4.43, 16.99], [-3.04, 5.64, 17.07], [-3.04, 3.03, 17.16], [-1.52, 4.21, 18.98], [-1.52, 1.6, 19.07], [-3.04, 2.81, 19.15], [-1.52, 5.8, 19.96], [-3.04, 5.76, 21.0], [-3.04, 2.94, 21.08], [-1.52, 2.9, 22.12], [-0.0, 0.08, 22.93], [-1.52, 1.29, 23.01], [-1.52, 4.49, 23.1], [-3.04, 5.65, 24.95], [-12.16, 3.07, 25.03], [-1.52, 4.26, 25.04], [-3.04, 1.45, 25.86], [-1.51, 1.43, 26.91], [-1.52, 4.37, 27.02], [-3.0, 4.35, 28.08], [-1.52, 1.45, 28.8], [-2.76, 2.86, 29.15], [-2.77, 0.04, 29.16], [-10.64, 1.22, 7.13], [-10.64, 4.52, 7.15], [-0.0, 5.78, 7.41], [-10.64, 2.87, 8.01], [-0.0, 2.85, 9.07], [-0.0, 5.8, 9.3], [-10.64, 5.77, 10.31], [-9.12, 2.96, 11.02], [-10.64, 4.15, 11.15], [-10.64, 1.57, 11.22], [-12.16, 2.75, 13.04], [-9.12, 0.14, 13.13], [-10.64, 1.35, 13.21], [-12.16, 4.34, 14.02], [-10.64, 4.3, 15.06], [-10.64, 1.48, 15.14], [-12.16, 1.44, 16.18], [-10.64, 4.43, 16.99], [-12.16, 5.64, 17.07], [-12.16, 3.03, 17.16], [-10.64, 4.21, 18.98], [-10.64, 1.6, 19.07], [-12.16, 2.81, 19.15], [-10.64, 5.8, 19.96], [-12.16, 5.76, 21.0], [-12.16, 2.94, 21.08], [-10.64, 2.9, 22.12], [-9.12, 0.08, 22.93], [-10.64, 1.29, 23.01], [-10.64, 4.49, 23.1], [-12.16, 5.65, 24.95], [-9.12, 3.05, 25.02], [-10.64, 4.26, 25.05], [-12.15, 1.45, 25.84], [-10.64, 1.43, 26.93], [-10.64, 4.37, 27.03], [-0.0, 4.35, 28.01], [-10.64, 1.45, 28.81], [-0.01, 2.76, 28.97], [-0.01, 0.13, 28.98], [-6.06, 4.37, 40.6], [-9.35, 1.45, 40.87], [-6.82, 1.45, 40.87], [-8.09, 0.54, 40.3], [-8.09, 2.37, 40.3], [-8.08, 5.25, 39.05], [-8.09, 3.46, 39.05], [-6.03, 1.44, 38.25], [-9.3, 4.36, 38.14], [-6.87, 4.36, 38.14], [-8.08, 3.48, 37.3], [-8.08, 5.24, 37.3], [-8.08, 2.33, 36.16], [-8.08, 0.58, 36.16], [-6.07, 4.36, 35.21], [-9.29, 1.46, 35.29], [-6.86, 1.46, 35.33], [-8.06, 0.57, 34.43], [-8.06, 2.34, 34.43], [-8.05, 5.23, 33.26], [-8.05, 3.48, 33.26], [-6.05, 1.45, 32.73], [-9.31, 4.36, 32.46], [-6.88, 4.36, 32.27], [-8.16, 3.45, 31.51], [-8.16, 5.26, 31.51], [-8.64, 2.29, 30.37], [-8.64, 0.61, 30.37], [-10.12, 4.37, 40.6], [-1.25, 1.45, 40.87], [-10.87, 1.45, 40.87], [-12.14, 0.54, 40.3], [-12.14, 2.37, 40.3], [-12.14, 5.25, 39.05], [-12.14, 3.46, 39.05], [-10.08, 1.44, 38.25], [-1.19, 4.36, 38.14], [-10.92, 4.36, 38.14], [-12.13, 3.48, 37.3], [-12.14, 5.24, 37.3], [-12.13, 2.33, 36.16], [-12.13, 0.58, 36.16], [-10.1, 4.35, 35.2], [-1.19, 1.46, 35.31], [-10.91, 1.46, 35.31], [-12.13, 0.59, 34.45], [-12.13, 2.33, 34.45], [-12.14, 5.23, 33.33], [-12.14, 3.48, 33.33], [-10.16, 1.43, 32.5], [-1.2, 4.36, 32.47], [-10.92, 4.36, 32.47], [-12.14, 3.48, 31.6], [-12.14, 5.24, 31.6], [-12.15, 2.27, 30.46], [-12.15, 0.63, 30.46], [-2.01, 4.37, 40.6], [-5.3, 1.45, 40.87], [-2.77, 1.45, 40.87], [-4.03, 0.54, 40.3], [-4.03, 2.37, 40.3], [-4.03, 5.25, 39.05], [-4.03, 3.46, 39.05], [-1.97, 1.44, 38.25], [-5.25, 4.36, 38.14], [-2.81, 4.36, 38.14], [-4.03, 3.48, 37.3], [-4.03, 5.24, 37.3], [-4.03, 2.33, 36.16], [-4.03, 0.58, 36.16], [-2.04, 4.42, 35.21], [-5.25, 1.46, 35.33], [-2.81, 1.46, 35.29], [-4.05, 0.57, 34.43], [-4.05, 2.34, 34.43], [-4.07, 5.23, 33.26], [-4.07, 3.48, 33.26], [-1.94, 1.48, 32.48], [-5.24, 4.36, 32.28], [-2.81, 4.36, 32.46], [-3.96, 3.46, 31.51], [-3.96, 5.26, 31.52], [-3.5, 2.29, 30.37], [-3.5, 0.62, 30.38]], "relaxed_positions_A": [[-7.6, 1.22, 7.13], [-7.6, 4.52, 7.15], [-9.12, 5.78, 7.41], [-7.6, 2.87, 8.01], [-9.12, 2.85, 9.07], [-9.12, 5.8, 9.3], [-7.6, 5.77, 10.31], [-6.08, 2.96, 11.02], [-7.6, 4.15, 11.15], [-7.6, 1.57, 11.22], [-9.12, 2.75, 13.04], [-6.08, 0.14, 13.13], [-7.6, 1.35, 13.21], [-9.12, 4.34, 14.02], [-7.6, 4.3, 15.06], [-7.6, 1.48, 15.14], [-9.12, 1.44, 16.18], [-7.6, 4.43, 16.99], [-9.12, 5.64, 17.07], [-9.12, 3.03, 17.16], [-7.6, 4.21, 18.98], [-7.6, 1.6, 19.07], [-9.12, 2.81, 19.15], [-7.6, 5.8, 19.96], [-9.12, 5.76, 21.0], [-9.12, 2.94, 21.08], [-7.6, 2.9, 22.12], [-6.08, 0.08, 22.93], [-7.6, 1.29, 23.01], [-7.6, 4.49, 23.1], [-9.12, 5.66, 24.93], [-6.08, 3.07, 25.1], [-7.61, 4.27, 25.09], [-9.11, 1.45, 25.88], [-7.64, 1.43, 26.99], [-7.67, 4.38, 27.05], [-9.15, 4.36, 28.11], [-7.39, 1.44, 28.89], [-9.37, 2.84, 29.15], [-9.38, 0.06, 29.17], [-4.56, 1.22, 7.13], [-4.56, 4.52, 7.15], [-6.08, 5.78, 7.41], [-4.56, 2.87, 8.01], [-6.08, 2.85, 9.07], [-6.08, 5.8, 9.3], [-4.56, 5.77, 10.31], [-3.04, 2.96, 11.02], [-4.56, 4.15, 11.15], [-4.56, 1.57, 11.22], [-6.08, 2.75, 13.04], [-3.04, 0.14, 13.13], [-4.56, 1.35, 13.21], [-6.08, 4.34, 14.02], [-4.56, 4.3, 15.06], [-4.56, 1.48, 15.14], [-6.08, 1.44, 16.18], [-4.56, 4.43, 16.99], [-6.08, 5.64, 17.07], [-6.08, 3.03, 17.16], [-4.56, 4.21, 18.98], [-4.56, 1.6, 19.07], [-6.08, 2.81, 19.15], [-4.56, 5.8, 19.96], [-6.08, 5.76, 21.0], [-6.08, 2.94, 21.08], [-4.56, 2.9, 22.12], [-3.04, 0.08, 22.93], [-4.56, 1.29, 23.01], [-4.56, 4.49, 23.1], [-6.08, 5.67, 24.97], [-3.04, 3.05, 25.0], [-4.55, 4.27, 25.08], [-6.08, 1.44, 25.96], [-4.52, 1.42, 26.99], [-4.49, 4.38, 27.04], [-6.08, 4.35, 27.97], [-4.75, 1.44, 28.89], [-6.07, 2.79, 28.87], [-6.07, 0.09, 28.9], [-1.52, 1.22, 7.13], [-1.52, 4.52, 7.15], [-3.04, 5.78, 7.41], [-1.52, 2.87, 8.01], [-3.04, 2.85, 9.07], [-3.04, 5.8, 9.3], [-1.52, 5.77, 10.31], [-0.0, 2.96, 11.02], [-1.52, 4.15, 11.15], [-1.52, 1.57, 11.22], [-3.04, 2.75, 13.04], [0.0, 0.14, 13.13], [-1.52, 1.35, 13.21], [-3.04, 4.34, 14.02], [-1.52, 4.3, 15.06], [-1.52, 1.48, 15.14], [-3.04, 1.44, 16.18], [-1.52, 4.43, 16.99], [-3.04, 5.64, 17.07], [-3.04, 3.03, 17.16], [-1.52, 4.21, 18.98], [-1.52, 1.6, 19.07], [-3.04, 2.81, 19.15], [-1.52, 5.8, 19.96], [-3.04, 5.76, 21.0], [-3.04, 2.94, 21.08], [-1.52, 2.9, 22.12], [0.0, 0.08, 22.93], [-1.52, 1.29, 23.01], [-1.52, 4.49, 23.1], [-3.04, 5.66, 24.93], [-12.16, 3.07, 25.01], [-1.53, 4.26, 25.07], [-3.05, 1.45, 25.87], [-1.51, 1.43, 26.9], [-1.53, 4.37, 27.02], [-3.01, 4.36, 28.11], [-1.51, 1.45, 28.78], [-2.79, 2.83, 29.15], [-2.79, 0.07, 29.16], [-10.64, 1.22, 7.13], [-10.64, 4.52, 7.15], [-0.0, 5.78, 7.41], [-10.64, 2.87, 8.01], [-0.0, 2.85, 9.07], [-0.0, 5.8, 9.3], [-10.64, 5.77, 10.31], [-9.12, 2.96, 11.02], [-10.64, 4.15, 11.15], [-10.64, 1.57, 11.22], [-12.16, 2.75, 13.04], [-9.12, 0.14, 13.13], [-10.64, 1.35, 13.21], [-12.16, 4.34, 14.02], [-10.64, 4.3, 15.06], [-10.64, 1.48, 15.14], [-12.16, 1.44, 16.18], [-10.64, 4.43, 16.99], [-12.16, 5.64, 17.07], [-12.16, 3.03, 17.16], [-10.64, 4.21, 18.98], [-10.64, 1.6, 19.07], [-12.16, 2.81, 19.15], [-10.64, 5.8, 19.96], [-12.16, 5.76, 21.0], [-12.16, 2.94, 21.08], [-10.64, 2.9, 22.12], [-9.12, 0.08, 22.93], [-10.64, 1.29, 23.01], [-10.64, 4.49, 23.1], [-12.16, 5.65, 24.93], [-9.12, 3.05, 25.0], [-10.63, 4.26, 25.07], [-12.15, 1.45, 25.84], [-10.64, 1.43, 26.91], [-10.63, 4.37, 27.03], [0.0, 4.36, 28.01], [-10.65, 1.45, 28.8], [-0.0, 2.76, 28.96], [-0.01, 0.14, 28.97], [-6.07, 4.37, 40.65], [-9.36, 1.45, 40.92], [-6.83, 1.45, 40.92], [-8.1, 0.53, 40.36], [-8.1, 2.36, 40.35], [-8.09, 5.25, 39.1], [-8.1, 3.46, 39.1], [-6.04, 1.44, 38.3], [-9.31, 4.35, 38.19], [-6.88, 4.35, 38.19], [-8.09, 3.48, 37.36], [-8.09, 5.23, 37.35], [-8.09, 2.32, 36.22], [-8.09, 0.58, 36.22], [-6.07, 4.36, 35.46], [-9.3, 1.45, 35.33], [-6.87, 1.45, 35.37], [-8.06, 0.57, 34.46], [-8.06, 2.33, 34.46], [-8.05, 5.22, 33.29], [-8.05, 3.48, 33.29], [-6.06, 1.45, 32.74], [-9.32, 4.35, 32.49], [-6.88, 4.35, 32.28], [-8.19, 3.46, 31.53], [-8.19, 5.25, 31.53], [-8.67, 2.29, 30.42], [-8.67, 0.62, 30.42], [-10.13, 4.37, 40.65], [-1.26, 1.45, 40.92], [-10.88, 1.45, 40.92], [-12.15, 0.53, 40.36], [-12.15, 2.36, 40.35], [-12.15, 5.25, 39.1], [-12.15, 3.46, 39.1], [-10.09, 1.44, 38.3], [-1.2, 4.35, 38.19], [-10.93, 4.35, 38.19], [-12.14, 3.48, 37.36], [-12.15, 5.23, 37.35], [-12.14, 2.32, 36.22], [-12.14, 0.58, 36.22], [-10.13, 4.35, 35.42], [-1.21, 1.45, 35.36], [-10.92, 1.45, 35.36], [-12.14, 0.58, 34.49], [-12.14, 2.32, 34.49], [-12.14, 5.22, 33.36], [-12.14, 3.49, 33.36], [-10.18, 1.45, 32.57], [-1.2, 4.36, 32.5], [-10.93, 4.36, 32.5], [-12.15, 3.47, 31.62], [-12.15, 5.24, 31.63], [-12.15, 2.27, 30.49], [-12.15, 0.64, 30.49], [-2.02, 4.37, 40.65], [-5.31, 1.45, 40.92], [-2.78, 1.45, 40.92], [-4.04, 0.53, 40.36], [-4.04, 2.36, 40.35], [-4.04, 5.25, 39.1], [-4.04, 3.46, 39.1], [-1.98, 1.44, 38.3], [-5.26, 4.35, 38.19], [-2.83, 4.35, 38.19], [-4.04, 3.48, 37.36], [-4.04, 5.23, 37.35], [-4.04, 2.32, 36.22], [-4.04, 0.58, 36.22], [-2.01, 4.37, 35.42], [-5.26, 1.45, 35.37], [-2.83, 1.45, 35.33], [-4.06, 0.57, 34.46], [-4.06, 2.33, 34.46], [-4.09, 5.22, 33.29], [-4.09, 3.49, 33.29], [-1.95, 1.46, 32.57], [-5.25, 4.36, 32.28], [-2.82, 4.36, 32.49], [-3.94, 3.46, 31.53], [-3.94, 5.25, 31.53], [-3.48, 2.29, 30.42], [-3.47, 0.62, 30.43]], "largest_force_eV_per_A": 0.049}, "notes_on_the_results": {"warnings": ["The Fermi level has reached r²SCAN's own conduction band, whose carriers hold it back, so the barriers are less sure. The edges are read just behind the relaxed atoms.", "A negative barrier's size isn't reliable, since the edges were corrected after the charge had settled, and the k-mesh misses the band's extremum. It means that there is little or no barrier, and that the other is about the gap."]}, "run_times": ["structure search with the learned potential PET-MAD and D3 (244 atoms): 742 s on 16 vCPUs (AMD EPYC).", "r²SCAN+rVV10 potentials and edges of a bulk crystal in our DFT code (10 atoms): 6 s on 16 vCPUs (AMD EPYC).", "HSE06 band edges of a bulk crystal in our DFT code (10 atoms): 10 s on 16 vCPUs (AMD EPYC).", "r²SCAN+rVV10 relaxation of a slab in our DFT code, 5 runs (84 to 244 atoms): 90 to 1,781 s each on 16 vCPUs (AMD EPYC, Intel Xeon).", "r²SCAN+rVV10 single point of a slab in our DFT code, 2 runs (244 atoms): 385 to 932 s each on 60 vCPUs (Intel Xeon).", "r²SCAN+rVV10 single point of a slab in our DFT code, 3 runs (84 to 160 atoms): 74 to 487 s each on 16 vCPUs (AMD EPYC)."]}